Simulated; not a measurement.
{"property": "local vibrational modes of a defect", "host": "In₀.₅Ga₀.₅As, with In and Ga in alternate (001) planes (the real alloy is mostly random)", "formula": "InGaAs2", "defect": "Be on a site of Ga paired with an interstitial H", "symbol": "Be_Ga–H_i", "charge": "0", "space_group_of_the_host": "P-4m2", "series": ["Local modes of an interstitial H paired with another defect, in In₀.₅Ga₀.₅As, with In and Ga in alternate (001) planes (the real alloy is mostly random)", "Local modes of Be_Ga–H_i in In₀.₅Ga₀.₅As, with In and Ga in alternate (001) planes (the real alloy is mostly random), by charge", "Local modes of Be_Ga–H_i(0) across hosts"], "method": "Every value is calculated by DFT, and not measured, in the plane-wave PAW program VASP 6.6.1, and is in the meta-GGA r²SCAN unless it's under another method's name. The cell has 64 sites, on the lattice of r²SCAN in our DFT code, with a shifted 2×2×2 k-mesh, a cutoff of 500 eV and the PAW files As_GW, Be, Ga_d_GW, H_GW and In_d. Each run began with a rough one in PBEsol. The form and spin that it starts from were the lowest at this charge in HSE06, in a search of many sites, shapes and spins in our DFT code, on an earlier build, in which this charge is stable for some Fermi levels. That leaves out states whose carrier spreads into the host's bands. Such a search misses a lower form in about 4% of cases. r²SCAN relaxed that start, and moved each light atom (H#2 and Be#1) by ±0.02 Å along three axes. The other force constants began as the perfect supercell's in r²SCAN, with guessed springs for new bonds. Those that a local mode needs were then calculated, by further moves along it, until at least 95% of it lay along calculated moves. That analysis is by our own code. To compare methods, r²SCAN, the screened hybrid HSE06 and the GGAs PBEsol and RPBE were each set to relax the defect in a cell of 64 sites with one k-point, and to move it there along the highest of those modes, up to three (only the highest of a degenerate set), allowing for a small change in their shape. All keep that one lattice. Each method's own would change its values. A stretch's anharmonic levels solve Schrödinger's equation on r²SCAN's curve along that mode alone. That leaves out its coupling to bends, rotation and the neighbours' own motion, which matters most for H between two atoms or in a strong hydrogen bond. There is no dispersion term, spin–orbit coupling, temperature or zero-point expansion of the lattice.", "lab_check": "For modes of H, r²SCAN passed a check against 43 measured lines, mostly stretches, in Si, Ge, III–V and II–VI compounds and oxides. Taking the anharmonic fundamental where one is given, it was 3.3% off on average and 12% at worst, and its changes between defects in one host were 15% off, with the right sign in all 61 that were over 3%. Ten of those stretches have only a harmonic value, which was 5% too high on average. With the same anharmonic shifts, HSE06 was about 4% off (mostly too high), PBEsol 6% (mostly too low) and RPBE 3%. For modes of heavier atoms, r²SCAN passed a check against 45 measured lines in semiconductors, with none in an oxide. It found no mode for one. Its harmonic values of the rest were 2.0% off on average and 9% at worst, and its changes between defects in one host were 8% off, with the right sign in 269 of the 270 that were over 3%. HSE06 was about 2% off, and PBEsol and RPBE 3 to 4% too low. Over both H and heavier atoms, 45 isotope shifts were 4.6% off. Most of the measured lines were read in abstracts, reviews and tables, and no mode in a gap of the host's bands was among them.", "known_error": "No larger cell was tried in this host. In silicon, a cell of this size with this k-mesh mostly gave wavenumbers up to 3% lower than one of 216 sites, and another structure for H beside Pt or Ag. Harder PAW files at 950 eV changed 115 defects' modes by 0.5% on average and 7% at most. Moving every atom changed three defects' by at most 0.2%. A mode near a band's edge can count as local in one cell and not in another, and one can be missed if it's weakly localised, above all in a gap, or if it lies mostly on a displaced neighbour. Under 1,000 cm⁻¹ HSE06's values, which come from its forces, are now and then rough. ", "definitions": "A local mode here lies outside the perfect crystal's phonon bands (over 1% above their top, or in a gap and 2.5% clear of them), and has at least 30% of its kinetic energy on the light atoms and their neighbours. The defect's other atoms may have modes of their own, which are given apart, and only where they were calculated and lie over 2% above the bands. The point group is that of the atoms within about 3 Å of the defect, to 0.05 Å. Modes that it makes degenerate are given as one, at their mean, since the cell's shape and its k-points can split them, and can lower the point group too. Wavenumbers are harmonic unless they're called anharmonic, and are for each element's commonest isotope. Whether a mode shows in infrared absorption or Raman scattering isn't calculated. A light atom's force constants and own wavenumbers are with every other atom held, along its three principal axes, and aren't lines of a spectrum. Its quartiles are those of the wavenumbers among which its kinetic energy along that axis is shared once all atoms move. Inside the host's bands these are rough, since they rest mostly on the perfect crystal's force constants, and are no sharp lines. A small v is a vacancy.", "notes": ["The perfect host's force constants were partly calculated with the PAW file In_d_GW in place of In_d.", "A light atom's bond is 0.9% off that of the search, whose cell had 216 sites, so this cell may be too small for it."], "structure_in_r²SCAN": {"shape": "One Be lies 0.53 Å from a 4-fold site of Ga, with 1 H at 1.90 Å and 3 As at 2.23 to 2.25 Å. One H lies between the sites, with 1 As at 1.53 Å. Those two atoms are 1.90 Å apart.", "point_group": "Cs", "atoms_Å": {"Be#1": "0.000 0.000 0.000", "H#2": "-1.675 0.005 -0.889", "As#3": "-2.867 0.001 -1.848", "As#4": "1.586 -0.001 -1.565", "As#5": "-0.429 -1.965 1.015", "As#6": "-0.429 1.965 1.016"}, "largest_force_left_eV/Å": 0.004}, "electrons_in_r²SCAN": {"net_spin_μB": 0, "least_gap_within_one_spin_at_the_k_point_eV": 1.41, "energies_of_other_net_spins_above_it_unrelaxed_with_64_sites_and_one_k_point_eV": {"2 μB": 1.42}}, "top_of_the_host's_phonon_bands_in_r²SCAN": "267 cm⁻¹, from the force constants of a perfect cell of 216 sites. Those lack the long-range field of the longest longitudinal optical waves, which may lie higher, or in a gap. Without that field a gap among the optical bands can also close, and a mode in it then isn't listed.", "local_modes": [{"r²SCAN_wavenumber_cm⁻¹": 2037, "degeneracy": 1, "lies": "662% above the host's phonon bands", "motion": "It mainly stretches As#3–H#2.", "shares_of_its_kinetic_energy": {"H#2": 0.99}, "moves_for_a_longest_of_1": {"H#2": "0.78 0.00 0.62"}, "changes_of_bonds_with_those_moves": {"H#2–As#3": 1.01, "Be#1–H#2": -0.98}, "direction_of_H#2's_move": "52° from the c axis", "isotopes_in_r²SCAN": [{"change": "D in place of H at H#2", "wavenumber_cm⁻¹": 1450, "shift_cm⁻¹": -587.1, "ratio_of_H's_to_D's": 1.405}], "anharmonic_in_r²SCAN": {"fundamental_cm⁻¹": 1947, "change_from_the_harmonic_%": -4.5, "first_overtone_cm⁻¹": 3823, "fundamental_with_D_cm⁻¹": 1402, "ratio_of_H's_to_D's": 1.388, "change_in_As#3–H#2_in_Å_and_energy_in_eV": ["-0.328 1.514", "-0.164 0.277", "0.000 0.000", "0.164 0.154", "0.328 0.487", "0.492 0.925"]}, "by_method_with_64_sites_and_one_k_point_cm⁻¹": {"r²SCAN": 2037, "HSE06": 2074, "PBEsol": 1884, "RPBE": 1924}, "methods'_range_as_%_of_their_mean": 9.6}, {"r²SCAN_wavenumber_cm⁻¹": 524, "degeneracy": 1, "lies": "96% above the host's phonon bands", "shares_of_its_kinetic_energy": {"Be#1": 0.85, "H#2": 0.09, "As#4": 0.04}, "moves_for_a_longest_of_1": {"Be#1": "-0.61 0.00 0.79", "H#2": "-0.59 0.00 0.74", "As#4": "0.05 0.00 -0.06"}, "changes_of_bonds_with_those_moves": {"Be#1–As#4": 1.07, "Be#1–As#5": -0.51, "Be#1–As#6": -0.5}, "direction_of_Be#1's_move": "38° from the c axis", "isotopes_in_r²SCAN": [{"change": "D in place of H at H#2", "wavenumber_cm⁻¹": 522, "shift_cm⁻¹": -2.3, "ratio_of_H's_to_D's": 1.004}], "by_method_with_64_sites_and_one_k_point_cm⁻¹": {"r²SCAN": 532, "HSE06": 542, "PBEsol": 532, "RPBE": 552}, "methods'_range_as_%_of_their_mean": 3.7}, {"r²SCAN_wavenumber_cm⁻¹": 506, "degeneracy": 1, "lies": "89% above the host's phonon bands", "shares_of_its_kinetic_energy": {"Be#1": 0.89, "H#2": 0.04, "As#5": 0.03, "As#6": 0.03}, "moves_for_a_longest_of_1": {"Be#1": "0.00 -1.00 0.00", "H#2": "0.01 -0.67 -0.01", "As#5": "0.01 0.06 -0.02", "As#6": "-0.01 0.06 0.02"}, "changes_of_bonds_with_those_moves": {"Be#1–As#5": -0.94, "Be#1–As#6": 0.94}, "direction_of_Be#1's_move": "90° from the c axis", "isotopes_in_r²SCAN": [{"change": "D in place of H at H#2", "wavenumber_cm⁻¹": 503, "shift_cm⁻¹": -2.9, "ratio_of_H's_to_D's": 1.006}], "note": "In a cell of 64 sites with one k-point it changed its shape, or by over 6%, so its value is less sure, and the methods aren't compared on it."}, {"r²SCAN_wavenumber_cm⁻¹": 495, "degeneracy": 1, "lies": "85% above the host's phonon bands", "motion": "H#2 moves across its bonds to As#3 and Be#1: a bend, or wag.", "shares_of_its_kinetic_energy": {"H#2": 0.87, "Be#1": 0.09, "As#3": 0.02}, "moves_for_a_longest_of_1": {"Be#1": "0.08 0.00 -0.07", "H#2": "-0.62 0.01 0.78"}, "changes_of_bonds_with_those_moves": {"Be#1–H#2": 0.23, "Be#1–As#4": -0.11}, "direction_of_H#2's_move": "39° from the c axis", "isotopes_in_r²SCAN": [{"change": "D in place of H at H#2", "wavenumber_cm⁻¹": 361, "shift_cm⁻¹": -133.9, "ratio_of_H's_to_D's": 1.371}]}, {"r²SCAN_wavenumber_cm⁻¹": 416, "degeneracy": 1, "lies": "55% above the host's phonon bands", "motion": "H#2 moves across its bonds to As#3 and Be#1: a bend, or wag.", "shares_of_its_kinetic_energy": {"H#2": 0.91, "Be#1": 0.04, "As#3": 0.03}, "moves_for_a_longest_of_1": {"Be#1": "0.00 0.07 0.00", "H#2": "0.00 -1.00 0.01"}, "direction_of_H#2's_move": "90° from the c axis", "isotopes_in_r²SCAN": [{"change": "D in place of H at H#2", "wavenumber_cm⁻¹": 306, "shift_cm⁻¹": -110.0, "ratio_of_H's_to_D's": 1.36}]}, {"r²SCAN_wavenumber_cm⁻¹": 279, "degeneracy": 1, "lies": "4% above the host's phonon bands, but so near them that the longest longitudinal optical waves, which the cell lacks, may reach it", "shares_of_its_kinetic_energy": {"Be#1": 0.74, "As#4": 0.04}, "moves_for_a_longest_of_1": {"Be#1": "0.78 0.00 0.63", "H#2": "0.12 -0.01 -0.24", "As#4": "-0.08 0.00 -0.03"}, "changes_of_bonds_with_those_moves": {"Be#1–H#2": 0.99, "Be#1–As#4": -0.15, "Be#1–As#5": -0.16, "Be#1–As#6": -0.16}, "direction_of_Be#1's_move": "51° from the c axis"}], "light_atoms_in_r²SCAN": [{"atom": "H#2", "neighbours_Å": {"As#3": 1.53, "Be#1": 1.896}, "angle_between_them_°": 169, "principal_axes": [{"axis": "-0.78 0.00 -0.62", "force_constant_eV/Å²": 15.2, "own_wavenumber_cm⁻¹": 2025, "quartiles_cm⁻¹": [2040, 2040, 2040]}, {"axis": "-0.62 0.01 0.78", "force_constant_eV/Å²": 0.89, "own_wavenumber_cm⁻¹": 489, "quartiles_cm⁻¹": [490, 490, 490]}, {"axis": "0.00 -1.00 0.01", "force_constant_eV/Å²": 0.63, "own_wavenumber_cm⁻¹": 412, "quartiles_cm⁻¹": [420, 420, 420]}], "harmonic_zero_point_energy_saved_by_D_meV": 53}, {"atom": "Be#1", "neighbours_Å": {"H#2": 1.896, "As#4": 2.228, "As#5": 2.253, "As#6": 2.253}, "principal_axes": [{"axis": "-0.63 0.00 0.78", "force_constant_eV/Å²": 8.43, "own_wavenumber_cm⁻¹": 504, "quartiles_cm⁻¹": [520, 520, 520]}, {"axis": "0.00 1.00 0.00", "force_constant_eV/Å²": 7.82, "own_wavenumber_cm⁻¹": 486, "quartiles_cm⁻¹": [510, 510, 510]}, {"axis": "0.78 0.00 0.63", "force_constant_eV/Å²": 2.39, "own_wavenumber_cm⁻¹": 269, "quartiles_cm⁻¹": [260, 280, 280]}]}], "bonds_by_method_with_64_sites_and_one_k_point_Å": {"H#2–As#3": {"r²SCAN": 1.529, "HSE06": 1.529, "PBEsol": 1.562, "RPBE": 1.557}, "Be#1–H#2": {"r²SCAN": 1.912, "HSE06": 1.913, "PBEsol": 1.839, "RPBE": 1.788}}, "host_crystal": {"primitive_cell_Å": ["4.1530 0.0000 0.0000", "0.0000 4.1530 0.0000", "0.0000 0.0000 5.9224"], "supercell_matrices": {"64 sites": [[2, -2, 0], [2, 2, 0], [0, 0, 2]]}}, "run_times": ["r²SCAN relaxation, force constants and local modes, in VASP, in the small cell, on a 2×2×2 k-mesh (65 atoms): 4,059 s on 32 vCPUs (AMD EPYC).", "r²SCAN relaxation and displacements, in VASP, in the small cell (65 atoms): 992 s on 16 vCPUs (AMD EPYC).", "HSE06 relaxation and displacements, in VASP, in the small cell (65 atoms): 2,391 s on 32 vCPUs (AMD EPYC).", "PBEsol relaxation and displacements, in VASP, in the small cell (65 atoms): 695 s on 16 vCPUs (AMD EPYC).", "RPBE relaxation and displacements, in VASP, in the small cell (65 atoms): 335 s on 16 vCPUs (Intel Xeon).", "r²SCAN single point at another spin, in VASP, in the small cell (65 atoms): 130 s on 32 vCPUs (Intel Xeon)."]}